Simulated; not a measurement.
{"property": "local vibrational modes of a defect", "host": "Hf₀.₅Zr₀.₅O₂ in hafnia's polar orthorhombic form, with Hf and Zr in alternate (001) planes", "formula": "HfZrO4", "defect": "F on a site of O paired with N on a site of O", "symbol": "F_O–N_O", "charge": "+2", "space_group_of_the_host": "Pc", "series": ["Local modes of N on a site of O paired with another defect, in Hf₀.₅Zr₀.₅O₂ in hafnia's polar orthorhombic form, with Hf and Zr in alternate (001) planes", "Local modes of F_O–N_O in Hf₀.₅Zr₀.₅O₂ in hafnia's polar orthorhombic form, with Hf and Zr in alternate (001) planes, by charge", "Local modes of F_O–N_O(+2) across hosts"], "method": "Every value is calculated by DFT, and not measured, in the plane-wave PAW program VASP 6.6.1, and is in the meta-GGA r²SCAN unless it's under another method's name. The cell has 96 sites, on the lattice of r²SCAN in our DFT code, with one mean-value k-point, a cutoff of 500 eV and the PAW files F_GW_new, Hf_sv_GW, N_GW_new, O_GW_new and Zr_sv_GW. Its charge has a uniform background, and its forces no correction for that. Each run began with a rough one in PBEsol, from neutral atoms, whose mismatch in charge can set off a BRMIX warning there. The form and spin that it starts from were the lowest at this charge in HSE06, in a search of many sites, shapes and spins in our DFT code, on an earlier build, in which this charge is stable for some Fermi levels. That leaves out states whose carrier spreads into the host's bands. Such a search misses a lower form in about 4% of cases. r²SCAN relaxed that start, and moved each light atom (N#2 and F#1) by ±0.02 Å along three axes. The other force constants began as the perfect supercell's in r²SCAN, with guessed springs for new bonds. Those that a local mode needs were then calculated, by further moves along it, until at least 95% of it lay along calculated moves. That analysis is by our own code. To compare methods, the screened hybrid HSE06 and the GGAs PBEsol and RPBE were each set to relax the defect in that cell, and to move it there along the highest of those modes, up to three (only the highest of a degenerate set), allowing for a small change in their shape. All keep that one lattice. Each method's own would change its values. There is no dispersion term, spin–orbit coupling, temperature or zero-point expansion of the lattice.", "lab_check": "For modes of heavier atoms, r²SCAN passed a check against 45 measured lines in semiconductors, with none in an oxide. It found no mode for one. Its harmonic values of the rest were 2.0% off on average and 9% at worst, and its changes between defects in one host were 8% off, with the right sign in 269 of the 270 that were over 3%. HSE06 was about 2% off, and PBEsol and RPBE 3 to 4% too low. Over both H and heavier atoms, 45 isotope shifts were 4.6% off. Most of the measured lines were read in abstracts, reviews and tables, and no mode in a gap of the host's bands was among them.", "known_error": "In 95 defects in oxides, nitrides and other crystals with wide gaps, a cell of about twice this size changed local modes by 0.5% on average and 2.6% at most, but for one that relaxed otherwise. A 2×2×2 k-mesh changed those of about 120 defects by 0.2% on average and 3% at most. Harder PAW files at 950 eV changed 115 defects' modes by 0.5% on average and 7% at most. Moving every atom changed three defects' by at most 0.2%. A mode near a band's edge can count as local in one cell and not in another, and one can be missed if it's weakly localised, above all in a gap, or if it lies mostly on a displaced neighbour. Under 1,000 cm⁻¹ HSE06's values, which come from its forces, are now and then rough. ", "definitions": "A local mode here lies outside the perfect crystal's phonon bands (over 1% above their top, or in a gap and 2.5% clear of them), and has at least 30% of its kinetic energy on the light atoms and their neighbours. The defect's other atoms may have modes of their own, which are given apart, and only where they were calculated and lie over 2% above the bands. The point group is that of the atoms within about 3 Å of the defect, to 0.05 Å. Modes that it makes degenerate are given as one, at their mean, since the cell's shape and its k-points can split them, and can lower the point group too. Wavenumbers are harmonic unless they're called anharmonic, and are for each element's commonest isotope. Whether a mode shows in infrared absorption or Raman scattering isn't calculated. A light atom's force constants and own wavenumbers are with every other atom held, along its three principal axes, and aren't lines of a spectrum. Its quartiles are those of the wavenumbers among which its kinetic energy along that axis is shared once all atoms move. Inside the host's bands these are rough, since they rest mostly on the perfect crystal's force constants, and are no sharp lines. A small v is a vacancy.", "notes": ["In the search r²SCAN preferred a somewhat different structure, so in r²SCAN this one may be metastable."], "structure_in_r²SCAN": {"shape": "One F lies on a 3-fold site of O, with 2 Hf at 2.15 to 2.23 Å, 1 Zr at 2.39 Å and 4 O at 2.51 to 2.73 Å. One N lies 0.38 Å from a 3-fold site of O, with 1 O at 1.55 Å, 2 Zr at 2.17 Å and 1 Hf at 2.31 Å. Those two atoms are 2.85 Å apart. Of the host's other atoms, these have drawn apart: Zr–O from 2.16 to 3.09 Å.", "point_group": "C1", "atoms_Å": {"F#1": "0.000 0.000 0.000", "N#2": "-0.912 -0.164 -2.692", "O#3": "0.570 -0.602 -2.765", "Hf#4": "0.923 -1.840 0.621", "Zr#5": "0.538 1.269 -1.958", "Zr#6": "-2.122 -1.798 -1.944", "Hf#7": "-1.877 1.025 0.638", "Hf#8": "-1.740 0.983 -4.517", "O#9": "-0.765 2.302 -0.663", "O#10": "2.493 -0.673 -0.226"}, "largest_force_left_eV/Å": 0.005}, "electrons_in_r²SCAN": {"net_spin_μB": 0, "least_gap_within_one_spin_at_the_k_point_eV": 3.8, "energies_of_other_net_spins_above_it_unrelaxed_eV": {"2 μB": 3.32}}, "top_of_the_host's_phonon_bands_in_r²SCAN": "784 cm⁻¹, from the force constants of a perfect cell of 144 sites. Those lack the long-range field of the longest longitudinal optical waves, which may lie higher, or in a gap. Without that field a gap among the optical bands can also close, and a mode in it then isn't listed.", "local_modes": [{"r²SCAN_wavenumber_cm⁻¹": 798, "degeneracy": 1, "lies": "2% above the host's phonon bands, but so near them that the longest longitudinal optical waves, which the cell lacks, may reach it", "shares_of_its_kinetic_energy": {"N#2": 0.4, "O#3": 0.3}, "moves_for_a_longest_of_1": {"N#2": "-0.94 -0.33 0.09", "O#3": "0.51 -0.54 -0.32", "Zr#5": "0.02 0.07 0.02", "O#9": "-0.09 0.03 0.09", "O#10": "0.00 -0.06 -0.04"}, "changes_of_bonds_with_those_moves": {"N#2–O#3": 1.47, "N#2–Zr#6": -0.85, "N#2–Zr#5": 0.88, "N#2–Hf#8": -0.1}, "isotopes_in_r²SCAN": [{"change": "¹⁵N in place of ¹⁴N at N#2", "no_value": "It then mixes with other modes, or no longer counts as local."}, {"change": "¹⁸O in place of ¹⁶O at O#3", "no_value": "It then mixes with other modes, or no longer counts as local."}], "by_method_cm⁻¹": {"r²SCAN": 798, "HSE06": 853, "PBEsol": 803, "RPBE": 782, "r²SCAN on a shifted 2×2×2 k-mesh": 800}, "methods'_range_as_%_of_their_mean": 8.8}], "light_atoms_in_r²SCAN": [{"atom": "N#2", "neighbours_Å": {"O#3": 1.547, "Zr#6": 2.167, "Zr#5": 2.167, "Hf#8": 2.309}, "principal_axes": [{"axis": "-0.81 -0.57 0.14", "force_constant_eV/Å²": 23.7, "own_wavenumber_cm⁻¹": 678, "quartiles_cm⁻¹": [600, 720, 800]}, {"axis": "-0.58 0.74 -0.34", "force_constant_eV/Å²": 13.7, "own_wavenumber_cm⁻¹": 515, "quartiles_cm⁻¹": [250, 550, 630]}, {"axis": "-0.09 0.36 0.93", "force_constant_eV/Å²": 9.35, "own_wavenumber_cm⁻¹": 426, "quartiles_cm⁻¹": [350, 440, 480]}]}, {"atom": "F#1", "neighbours_Å": {"Hf#4": 2.151, "Hf#7": 2.232, "Zr#5": 2.395, "O#9": 2.515, "O#10": 2.592}, "principal_axes": [{"axis": "-0.64 0.75 -0.15", "force_constant_eV/Å²": 13.1, "own_wavenumber_cm⁻¹": 433, "quartiles_cm⁻¹": [350, 420, 480]}, {"axis": "0.65 0.43 -0.62", "force_constant_eV/Å²": 6.62, "own_wavenumber_cm⁻¹": 308, "quartiles_cm⁻¹": [240, 280, 330]}, {"axis": "0.40 0.50 0.77", "force_constant_eV/Å²": 3.97, "own_wavenumber_cm⁻¹": 238, "quartiles_cm⁻¹": [190, 220, 260]}]}], "bonds_by_method_Å": {"N#2–O#3": {"r²SCAN": 1.547, "HSE06": 1.508, "PBEsol": 1.522, "RPBE": 1.556, "r²SCAN on a shifted 2×2×2 k-mesh": 1.546}, "mean from F#1 to Hf#4 and Hf#7": {"r²SCAN": 2.191, "HSE06": 2.2, "PBEsol": 2.196, "RPBE": 2.194, "r²SCAN on a shifted 2×2×2 k-mesh": 2.191}}, "host_crystal": {"primitive_cell_Å": ["0.0000 5.0511 0.0000", "-0.0077 0.0000 5.0781", "5.2654 0.0000 -0.0080"], "supercell_matrices": {"96 sites": [[0, 0, 2], [1, 2, 0], [-2, 0, 1]]}}, "run_times": ["r²SCAN relaxation, force constants and local modes, in VASP, in the small cell (96 atoms): 5,251 s on 16 vCPUs (AMD EPYC).", "HSE06 relaxation and displacements, in VASP, in the small cell (96 atoms): 5,733 s on 32 vCPUs (AMD EPYC).", "PBEsol relaxation and displacements, in VASP, in the small cell (96 atoms): 788 s on 16 vCPUs (Intel Xeon).", "RPBE relaxation and displacements, in VASP, in the small cell (96 atoms): 1,213 s on 16 vCPUs (AMD EPYC).", "r²SCAN relaxation and displacements, in VASP, in the small cell, on a 2×2×2 k-mesh (96 atoms): 1,623 s on 32 vCPUs (Intel Xeon).", "r²SCAN single point at another spin, in VASP, in the small cell (96 atoms): 323 s on 16 vCPUs (Intel Xeon)."]}